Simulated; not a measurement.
{"series": "Thermal ALD from Ru(acac)3 and Al(C2H5)3", "what_changes": "the film or its face", "about": "These values are gathered from the members' own records, and the series may have further members that aren't given here. A pair of members is compared in the methods that have both. The methods disagree on it if two put it in opposite orders, each by more than any stated margin, and it's otherwise too close to tell if one is within that margin. Signs are counted likewise. A percentage is null where the mean size is within the margin. Agreement between methods doesn't show that they're right.", "quantities": [{"quantity": "the lowest temperature at which one dose of the precursor by itself leaves a C atom a nm² in broken ligands, in K", "methods_and_checks": ["Our own mean-field simulations of thermal ALD on one face of the film, every 25 °C from 50 to 650 °C, with rate constants from plane-wave DFT: rev-vdW-DF2's structures and vibrations, and each functional's single points. Doses are 10 Pa of the precursor for 2 s and 100 Pa of each co-reactant for 10 s. optB88-vdW is close kin to rev-vdW-DF2, and RPBE has no dispersion, which can give a molecule a false barrier to landing. The model has only the film's own surface and buries free carbon only where a quantity says so, so it can miss the decomposition that ends a real window. It assumes that by-products never return, so that an uphill cycle can run, that a dose of Si or B limits itself, and that just one layer of a compound film can react in a cycle, and mixes freely. It also assumes that H and a co-reactant's own species don't crowd the precursor's, though in DFT's layers they do. Many windows rest on that, so a note gives rev-vdW-DF2's value with shared crowding where it differs. Each cycle has its own list of steps, whose choice can change a carbon-bearing precursor's growth hundreds of times, and decide whether there is any. A full layer can jam, since a step's products need their whole size in it, which can give a false lack of growth. Growth can be very sensitive to those sizes: making one residue 7% smaller cut one cycle's a hundredfold, and giving fragments that differ only in H their own sizes, in place of one, moved some onsets by over 200 K, in several functionals alike. Growth counts as the film's where it's near its composition, the precursor doesn't go on depositing with its residues, and no one foreign solid stays favoured, with over one atom a nm² of its foreign elements on the face, through all the doses (in unlimited growth, the precursor's) of the last cycle, or of most of the last ones where they swing. One usually is after some dose, so a real film may be impure. Growth doesn't count as self-limited where a longer dose of the precursor, or of a co-reactant with Al or Zn, was found to raise the deposit steeply, to several layers. All four functionals put every checked deposition from a halide, a carbonyl or RuO4 too far uphill, by about half of its enthalpy's mean size, so a lack of growth, or etching, may be false even where they agree. This model missed our pass mark against published processes (70% of each outcome right, and temperatures within 50 K, better than guessing their median and 75% in order). So did an earlier version, whose cases guided its changes. It ran at its own doses, on flat faces, and is fitted to no case, but wasn't built blind to any. Growth counted, self-limited or not, at any temperature that the paper tried, unless one foreign solid stayed favoured. The figures are rev-vdW-DF2's. Its new cases are too few for a pass. Of 6 processes that grew the metal, it grew it in 3, but all of those are just old cases with one more dose. In 6 that grew an oxide or a nitride, it grew no metal, but nothing else either. For 7 precursors, its temperatures of decomposition were a mean 219 K from the published ones (42% of the absolute temperature; +162 K with its sign), or 120 K (23%; +40 K) if their carbon can become graphite, against 85 K for guessing their median. Many of the published ones are only upper bounds, and one is disputed. On the old cases, which are no test of the changes, it grew the metal in 19 of the 24 that did (RPBE in 4, and rev-vdW-DF2 in 2 if every adsorbate crowds every other), and wrongly in 3 of the 11 that didn't. It was off by 78 K (16%; +58 K) in 18 lowest reported temperatures of growth, against 47 K for guessing, and by 267 K (50%; +255 K) in 8 of decomposition, or 126 K (24%; +37 K) with graphite, against 86 K. Temperatures outside 50 to 650 °C count as those ends, and without graphite 9 of the 15 precursors didn't decompose below 650 °C. Most of the processes that grew the metal burn the ligands of Ru, Rh or Ir, and none confirms the model's growth from a chloride, or of a silicide or an aluminide. The model also missed our pass mark on published processes for Co, Cu, Ni, Pt, W and four nitrides, with no silicide or aluminide among them. They were listed beforehand, but the model was then changed after runs on closely related cycles, and a few weren't calculated. In rev-vdW-DF2 it grew the metal in 13 of 15 that did (7 if every adsorbate crowds every other, and 4 in RPBE), though two of those were only a Cu precursor's own decomposition. The count stayed at 13 until more of nitrogen's steps were added, which made it 14, but that came after these results had been seen, so the gain is no test. It grew the metal in just 2 of 12 more that had been set aside as poorer tests. It grew a conducting nitride in 2 of 10 that did, and only from 450 °C. Of 28 that gave an oxide, another nitride or nothing, it wrongly grew the conductor in 11 (4 with that crowding), and nothing in 14. With O₂ or O₃ as the only co-reactant, all 12 processes of Co, Cu, Ni and W really gave oxides, but it gave the metal in 7. It was off by a mean 122 K (23% of the absolute temperature; +89 K with its sign) in 11 lowest reported temperatures of growth, most of all on the nitrides, against 79 K for guessing their median. In 11 temperatures of decomposition, many only bounds and none on Cu or Ni, it was off by 264 K (51%; +264 K), or 135 K (26%; +84 K) with graphite, against 66 K. Those figures count as 650 °C the 2 that didn't grow below that, and the 7 that didn't decompose (1 with graphite)."], "members": [{"member": "RuAl(100)", "note": "Perhaps lower in rev-vdW-DF2, r²SCAN+rVV10 and optB88-vdW. The precursor's carbon has no sink in the model's main runs, so any that stays shuts the face, and limits the growth by assumption. A lack of deposition by the precursor alone, or a window's upper end, is therefore no sign that it's stable. In the other limit, if its carbon can also become graphite with no barrier, which may be too easy, the precursor alone still stops up to 650 °C in rev-vdW-DF2. Other residues, or fragments that don't reach bare C, can still shut the face, so that is no sign of stability either. Near or below the simulated amounts of O*, DFT's layers rebuild the face or react, so their saturation is unsure, and a real face may go on reacting.", "rev-vdW-DF2": 323.0, "r²SCAN+rVV10": 323.0, "optB88-vdW": 323.0, "RPBE": 348.0}, {"member": "RuAl(110)", "note": "None up to 923 K in RPBE. Perhaps lower in rev-vdW-DF2, r²SCAN+rVV10 and optB88-vdW. As the precursor lands, a ligand already lets go of much of its hold on the metal, so its binding includes that, and its first barriers aren't those of the whole molecule. Whether a search finds such a form is partly chance, and can make similar precursors' binding differ by over 2 eV. The precursor's carbon has no sink in the model's main runs, so any that stays shuts the face, and limits the growth by assumption. A lack of deposition by the precursor alone, or a window's upper end, is therefore no sign that it's stable. In the other limit, if its carbon can also become graphite with no barrier, which may be too easy, the precursor alone first goes on depositing at 500 °C in rev-vdW-DF2. Only bare C atoms and chains become graphite, so any other fragments can jam the face, and delay that by over 100 K.", "rev-vdW-DF2": 323.0, "r²SCAN+rVV10": 323.0, "optB88-vdW": 323.0}], "agreement": {"margin": 25.0, "all methods but RPBE": {"on_each_member's_sign": {"agree": 2, "disagree": 0}, "on_each_pair's_order": {"agree": 0, "disagree": 0, "too_close_to_tell": 1}}, "all methods": {"on_each_member's_sign": {"agree": 2, "disagree": 0}, "on_each_pair's_order": {"agree": 0, "disagree": 0, "too_close_to_tell": 1}}, "r²SCAN+rVV10 against rev-vdW-DF2": {"on_each_member's_sign": {"agree": 2, "disagree": 0}, "on_each_pair's_order": {"agree": 0, "disagree": 0, "too_close_to_tell": 1}, "mean_difference": 0.0, "mean_absolute_difference_as_percent_of_the_mean_size": 0.0, "mean_absolute_difference_in_changes_between_members_as_percent_of_their_mean_size": null}, "optB88-vdW against rev-vdW-DF2": {"on_each_member's_sign": {"agree": 2, "disagree": 0}, "on_each_pair's_order": {"agree": 0, "disagree": 0, "too_close_to_tell": 1}, "mean_difference": 0.0, "mean_absolute_difference_as_percent_of_the_mean_size": 0.0, "mean_absolute_difference_in_changes_between_members_as_percent_of_their_mean_size": null}}}, {"quantity": "the width of the film's window of self-limited growth up to 400 °C, in K (25 for each temperature in it)", "methods_and_checks": ["Our own mean-field simulations of thermal ALD on one face of the film, every 25 °C from 50 to 650 °C, with rate constants from plane-wave DFT: rev-vdW-DF2's structures and vibrations, and each functional's single points. Doses are 10 Pa of the precursor for 2 s and 100 Pa of each co-reactant for 10 s. optB88-vdW is close kin to rev-vdW-DF2, and RPBE has no dispersion, which can give a molecule a false barrier to landing. The model has only the film's own surface and buries free carbon only where a quantity says so, so it can miss the decomposition that ends a real window. It assumes that by-products never return, so that an uphill cycle can run, that a dose of Si or B limits itself, and that just one layer of a compound film can react in a cycle, and mixes freely. It also assumes that H and a co-reactant's own species don't crowd the precursor's, though in DFT's layers they do. Many windows rest on that, so a note gives rev-vdW-DF2's value with shared crowding where it differs. Each cycle has its own list of steps, whose choice can change a carbon-bearing precursor's growth hundreds of times, and decide whether there is any. A full layer can jam, since a step's products need their whole size in it, which can give a false lack of growth. Growth can be very sensitive to those sizes: making one residue 7% smaller cut one cycle's a hundredfold, and giving fragments that differ only in H their own sizes, in place of one, moved some onsets by over 200 K, in several functionals alike. Growth counts as the film's where it's near its composition, the precursor doesn't go on depositing with its residues, and no one foreign solid stays favoured, with over one atom a nm² of its foreign elements on the face, through all the doses (in unlimited growth, the precursor's) of the last cycle, or of most of the last ones where they swing. One usually is after some dose, so a real film may be impure. Growth doesn't count as self-limited where a longer dose of the precursor, or of a co-reactant with Al or Zn, was found to raise the deposit steeply, to several layers. All four functionals put every checked deposition from a halide, a carbonyl or RuO4 too far uphill, by about half of its enthalpy's mean size, so a lack of growth, or etching, may be false even where they agree. This model missed our pass mark against published processes (70% of each outcome right, and temperatures within 50 K, better than guessing their median and 75% in order). So did an earlier version, whose cases guided its changes. It ran at its own doses, on flat faces, and is fitted to no case, but wasn't built blind to any. Growth counted, self-limited or not, at any temperature that the paper tried, unless one foreign solid stayed favoured. The figures are rev-vdW-DF2's. Its new cases are too few for a pass. Of 6 processes that grew the metal, it grew it in 3, but all of those are just old cases with one more dose. In 6 that grew an oxide or a nitride, it grew no metal, but nothing else either. For 7 precursors, its temperatures of decomposition were a mean 219 K from the published ones (42% of the absolute temperature; +162 K with its sign), or 120 K (23%; +40 K) if their carbon can become graphite, against 85 K for guessing their median. Many of the published ones are only upper bounds, and one is disputed. On the old cases, which are no test of the changes, it grew the metal in 19 of the 24 that did (RPBE in 4, and rev-vdW-DF2 in 2 if every adsorbate crowds every other), and wrongly in 3 of the 11 that didn't. It was off by 78 K (16%; +58 K) in 18 lowest reported temperatures of growth, against 47 K for guessing, and by 267 K (50%; +255 K) in 8 of decomposition, or 126 K (24%; +37 K) with graphite, against 86 K. Temperatures outside 50 to 650 °C count as those ends, and without graphite 9 of the 15 precursors didn't decompose below 650 °C. Most of the processes that grew the metal burn the ligands of Ru, Rh or Ir, and none confirms the model's growth from a chloride, or of a silicide or an aluminide. The model also missed our pass mark on published processes for Co, Cu, Ni, Pt, W and four nitrides, with no silicide or aluminide among them. They were listed beforehand, but the model was then changed after runs on closely related cycles, and a few weren't calculated. In rev-vdW-DF2 it grew the metal in 13 of 15 that did (7 if every adsorbate crowds every other, and 4 in RPBE), though two of those were only a Cu precursor's own decomposition. The count stayed at 13 until more of nitrogen's steps were added, which made it 14, but that came after these results had been seen, so the gain is no test. It grew the metal in just 2 of 12 more that had been set aside as poorer tests. It grew a conducting nitride in 2 of 10 that did, and only from 450 °C. Of 28 that gave an oxide, another nitride or nothing, it wrongly grew the conductor in 11 (4 with that crowding), and nothing in 14. With O₂ or O₃ as the only co-reactant, all 12 processes of Co, Cu, Ni and W really gave oxides, but it gave the metal in 7. It was off by a mean 122 K (23% of the absolute temperature; +89 K with its sign) in 11 lowest reported temperatures of growth, most of all on the nitrides, against 79 K for guessing their median. In 11 temperatures of decomposition, many only bounds and none on Cu or Ni, it was off by 264 K (51%; +264 K), or 135 K (26%; +84 K) with graphite, against 66 K. Those figures count as 650 °C the 2 that didn't grow below that, and the 7 that didn't decompose (1 with graphite)."], "members": [{"member": "RuAl(100)", "note": "The precursor's carbon has no sink in the model's main runs, so any that stays shuts the face, and limits the growth by assumption. A lack of deposition by the precursor alone, or a window's upper end, is therefore no sign that it's stable. In the other limit, if its carbon can also become graphite with no barrier, which may be too easy, the precursor alone still stops up to 650 °C in rev-vdW-DF2. Other residues, or fragments that don't reach bare C, can still shut the face, so that is no sign of stability either. In rev-vdW-DF2 at 275 to 400 °C a dose converts or removes nearly all of the main solid in the one layer within reach, so with a deeper reach it might go on. Near or below the simulated amounts of O*, DFT's layers rebuild the face or react, so their saturation is unsure, and a real face may go on reacting.", "rev-vdW-DF2": 0.0, "r²SCAN+rVV10": 0.0, "optB88-vdW": 0.0, "RPBE": 0.0}, {"member": "RuAl(110)", "note": "As the precursor lands, a ligand already lets go of much of its hold on the metal, so its binding includes that, and its first barriers aren't those of the whole molecule. Whether a search finds such a form is partly chance, and can make similar precursors' binding differ by over 2 eV. The precursor's carbon has no sink in the model's main runs, so any that stays shuts the face, and limits the growth by assumption. A lack of deposition by the precursor alone, or a window's upper end, is therefore no sign that it's stable. In the other limit, if its carbon can also become graphite with no barrier, which may be too easy, the precursor alone first goes on depositing at 500 °C in rev-vdW-DF2. Only bare C atoms and chains become graphite, so any other fragments can jam the face, and delay that by over 100 K.", "rev-vdW-DF2": 0.0, "r²SCAN+rVV10": 0.0, "optB88-vdW": 0.0, "RPBE": 0.0}], "agreement": {"margin": 25.0, "all methods but RPBE": {"on_each_member's_sign": {"agree": 0, "disagree": 0, "too_close_to_tell": 2}, "on_each_pair's_order": {"agree": 0, "disagree": 0, "too_close_to_tell": 1}}, "all methods": {"on_each_member's_sign": {"agree": 0, "disagree": 0, "too_close_to_tell": 2}, "on_each_pair's_order": {"agree": 0, "disagree": 0, "too_close_to_tell": 1}}, "r²SCAN+rVV10 against rev-vdW-DF2": {"on_each_member's_sign": {"agree": 0, "disagree": 0, "too_close_to_tell": 2}, "on_each_pair's_order": {"agree": 0, "disagree": 0, "too_close_to_tell": 1}, "mean_difference": 0.0, "mean_absolute_difference_as_percent_of_the_mean_size": null, "mean_absolute_difference_in_changes_between_members_as_percent_of_their_mean_size": null}, "optB88-vdW against rev-vdW-DF2": {"on_each_member's_sign": {"agree": 0, "disagree": 0, "too_close_to_tell": 2}, "on_each_pair's_order": {"agree": 0, "disagree": 0, "too_close_to_tell": 1}, "mean_difference": 0.0, "mean_absolute_difference_as_percent_of_the_mean_size": null, "mean_absolute_difference_in_changes_between_members_as_percent_of_their_mean_size": null}, "RPBE against rev-vdW-DF2": {"on_each_member's_sign": {"agree": 0, "disagree": 0, "too_close_to_tell": 2}, "on_each_pair's_order": {"agree": 0, "disagree": 0, "too_close_to_tell": 1}, "mean_difference": 0.0, "mean_absolute_difference_as_percent_of_the_mean_size": null, "mean_absolute_difference_in_changes_between_members_as_percent_of_their_mean_size": null}}}]}